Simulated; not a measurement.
{"series": "Reactions of WOF4 in the gas: abstraction at W–F", "what_changes": "the other molecule", "about": "These values are gathered from the members' own records, and the series may have further members that aren't given here. A pair of members is compared in the methods that have both. The methods disagree on it if two put it in opposite orders, each by more than any stated margin, and it's otherwise too close to tell if one is within that margin. Signs are counted likewise. A percentage is null where the mean size is within the margin. Agreement between methods doesn't show that they're right.", "quantities": [{"quantity": "the reaction's enthalpy at 298 K, in kJ/mol", "methods_and_checks": ["Single points in def2-TZVPD in PySCF, on ωB97X-D3(BJ) structures (or in a few cases ωB97X-V's) that the learned potential OrbMol-v2 proposed, with harmonic thermal terms. Each is one reaction of free molecules in the gas, which was listed by rule, and the pair may react faster in another way. Against measurements on small molecules, ωB97M-V missed three of our five marks. Its reaction enthalpies are off by 7 kJ/mol on average (8%) in 27 cases with no transition metal, which passed, and by 20 (24%) in 14 with one, which missed. Its 16 rates of abstraction are off threefold on average, which passed. Its 12 other rates are off twentyfold, and their changes between like cases by 106%, which missed. The worst are its only two of transition metals: Ti(NMe2)4 with NH3 is ten million times too slow, for no known reason, and Fe(CO)4 with H2, which changes spin, 20,000 times too fast. Its 20 activation energies are off by 7 kJ/mol (42%), which missed. In that order CCSD(T), which lacks that Ti case, is off by 6%, 16%, elevenfold, eightfold and 21%. Four more cases have no calculated rate. Nearly all the rates are of silanes and germanes, and none is of Mo, W, Ru, Rh or Ir, nor of an exchange between centres, a silylation, an addition to an oxo or a transfer of O."], "members": [{"member": "WOF4 + CH3 → WOF3 + CH3F", "note": "Its own record has doubts.", "ωB97M-V": 65.0, "PW6B95-D3(BJ)": 66.3, "PBE0-D3(BJ)": 72.4, "r²SCAN-D4": 110.8}, {"member": "WOF4 + GeH3 → WOF3 + GeH3F", "note": "Its own record has doubts.", "ωB97M-V": 1.4, "PW6B95-D3(BJ)": 4.3, "PBE0-D3(BJ)": 11.2, "r²SCAN-D4": 34.7}, {"member": "WOF4 + H → WOF3 + HF", "note": "Its own record has doubts.", "ωB97M-V": -32.1, "PW6B95-D3(BJ)": -27.0, "PBE0-D3(BJ)": -23.4, "r²SCAN-D4": 0.7}, {"member": "WOF4 + SiCl3 → WOF3 + SiCl3F", "note": "Its own record has doubts.", "ωB97M-V": -118.4, "PW6B95-D3(BJ)": -99.7, "PBE0-D3(BJ)": -92.2, "r²SCAN-D4": -72.5}, {"member": "WOF4 + SiH3 → WOF3 + SiH3F", "note": "Its own record has doubts.", "ωB97M-V": -100.7, "PW6B95-D3(BJ)": -89.8, "PBE0-D3(BJ)": -78.1, "r²SCAN-D4": -55.5}], "agreement": {"margin": 4.0, "all methods": {"on_each_member's_sign": {"agree": 3, "disagree": 0, "too_close_to_tell": 2}, "on_each_pair's_order": {"agree": 10, "disagree": 0}}, "PW6B95-D3(BJ) against ωB97M-V": {"on_each_member's_sign": {"agree": 4, "disagree": 0, "too_close_to_tell": 1}, "on_each_pair's_order": {"agree": 10, "disagree": 0}, "mean_difference": 7.78, "mean_absolute_difference_as_percent_of_the_mean_size": 12.2, "mean_absolute_difference_in_changes_between_members_as_percent_of_their_mean_size": 9.1}, "PBE0-D3(BJ) against ωB97M-V": {"on_each_member's_sign": {"agree": 4, "disagree": 0, "too_close_to_tell": 1}, "on_each_pair's_order": {"agree": 10, "disagree": 0}, "mean_difference": 14.9, "mean_absolute_difference_as_percent_of_the_mean_size": 23.5, "mean_absolute_difference_in_changes_between_members_as_percent_of_their_mean_size": 11.0}, "r²SCAN-D4 against ωB97M-V": {"on_each_member's_sign": {"agree": 3, "disagree": 0, "too_close_to_tell": 2}, "on_each_pair's_order": {"agree": 10, "disagree": 0}, "mean_difference": 40.6, "mean_absolute_difference_as_percent_of_the_mean_size": 63.9, "mean_absolute_difference_in_changes_between_members_as_percent_of_their_mean_size": 8.3}}}, {"quantity": "the enthalpy of the fastest path's highest saddle over the free reactants at 298 K, in kJ/mol", "methods_and_checks": ["Single points in def2-TZVPD in PySCF, on ωB97X-D3(BJ) structures (or in a few cases ωB97X-V's) that the learned potential OrbMol-v2 proposed, with harmonic thermal terms. Each is one reaction of free molecules in the gas, which was listed by rule, and the pair may react faster in another way. Against measurements on small molecules, ωB97M-V missed three of our five marks. Its reaction enthalpies are off by 7 kJ/mol on average (8%) in 27 cases with no transition metal, which passed, and by 20 (24%) in 14 with one, which missed. Its 16 rates of abstraction are off threefold on average, which passed. Its 12 other rates are off twentyfold, and their changes between like cases by 106%, which missed. The worst are its only two of transition metals: Ti(NMe2)4 with NH3 is ten million times too slow, for no known reason, and Fe(CO)4 with H2, which changes spin, 20,000 times too fast. Its 20 activation energies are off by 7 kJ/mol (42%), which missed. In that order CCSD(T), which lacks that Ti case, is off by 6%, 16%, elevenfold, eightfold and 21%. Four more cases have no calculated rate. Nearly all the rates are of silanes and germanes, and none is of Mo, W, Ru, Rh or Ir, nor of an exchange between centres, a silylation, an addition to an oxo or a transfer of O."], "members": [{"member": "WOF4 + CH3 → WOF3 + CH3F", "note": "Its own record has doubts.", "ωB97M-V": 94.2, "PW6B95-D3(BJ)": 71.7, "PBE0-D3(BJ)": 78.9, "r²SCAN-D4": 72.0}, {"member": "WOF4 + GeH3 → WOF3 + GeH3F", "note": "Its own record has doubts.", "ωB97M-V": 26.2, "PW6B95-D3(BJ)": 0.7, "PBE0-D3(BJ)": 7.0, "r²SCAN-D4": 3.6}, {"member": "WOF4 + H → WOF3 + HF", "note": "Its own record has doubts.", "ωB97M-V": 76.7, "PW6B95-D3(BJ)": 61.1, "PBE0-D3(BJ)": 59.6, "r²SCAN-D4": 44.7}, {"member": "WOF4 + SiCl3 → WOF3 + SiCl3F", "note": "Its own record has doubts.", "ωB97M-V": 24.2, "PW6B95-D3(BJ)": 11.4, "PBE0-D3(BJ)": 23.0, "r²SCAN-D4": 13.9}, {"member": "WOF4 + SiH3 → WOF3 + SiH3F", "note": "Its own record has doubts.", "ωB97M-V": 18.6, "PW6B95-D3(BJ)": 9.6, "PBE0-D3(BJ)": 14.7, "r²SCAN-D4": 13.9}], "agreement": {"margin": 4.0, "all methods": {"on_each_member's_sign": {"agree": 4, "disagree": 0, "too_close_to_tell": 1}, "on_each_pair's_order": {"agree": 7, "disagree": 1, "too_close_to_tell": 2}}, "PW6B95-D3(BJ) against ωB97M-V": {"on_each_member's_sign": {"agree": 4, "disagree": 0, "too_close_to_tell": 1}, "on_each_pair's_order": {"agree": 7, "disagree": 1, "too_close_to_tell": 2}, "mean_difference": -17.1, "mean_absolute_difference_as_percent_of_the_mean_size": 35.6, "mean_absolute_difference_in_changes_between_members_as_percent_of_their_mean_size": 21.0}, "PBE0-D3(BJ) against ωB97M-V": {"on_each_member's_sign": {"agree": 5, "disagree": 0}, "on_each_pair's_order": {"agree": 8, "disagree": 1, "too_close_to_tell": 1}, "mean_difference": -11.3, "mean_absolute_difference_as_percent_of_the_mean_size": 23.6, "mean_absolute_difference_in_changes_between_members_as_percent_of_their_mean_size": 24.2}, "r²SCAN-D4 against ωB97M-V": {"on_each_member's_sign": {"agree": 4, "disagree": 0, "too_close_to_tell": 1}, "on_each_pair's_order": {"agree": 7, "disagree": 1, "too_close_to_tell": 2}, "mean_difference": -18.4, "mean_absolute_difference_as_percent_of_the_mean_size": 38.3, "mean_absolute_difference_in_changes_between_members_as_percent_of_their_mean_size": 32.8}}}]}